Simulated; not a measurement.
{"property": "nucleation of a metal on a surface: a small cluster, flat against heaped", "metal": "In", "atoms": 2, "substrate": "Pt(111)", "series": ["In clusters on Pt(111), by the number of atoms", "Clusters of 2 atoms on Pt(111), by the metal", "Clusters of 2 In atoms, by the substrate"], "slab": "The slab was cut from the bulk crystal, and its lowest 32 atoms are held. Its cell has 64 atoms.", "method": "Plane-wave PAW DFT, with a dipole correction, a 3×3 k-mesh and 0.15 eV of Gaussian smearing, from which the energies are extrapolated to none. r²SCAN+rVV10 (cutoff 570 eV) chose the structures. RPBE (420 eV) and PBEsol (420 eV) relaxed those again wherever they give a value, with no wider search. Each of these has its own lattice constant. In the DFT code each final energy had a search for lower electronic states with collinear spins, which doesn't try every magnetic order. There is no spin–orbit, zero-point or thermal term, and no vibrations were calculated. The free atom is in each method's lowest state, which needn't be the real atom's.", "search": "The learned potentials PET-MAD-S v1.6.0 and PET-OMat-S v1.0.0 (with D3) relaxed 200 random, grown and altered starts, and any that split or came within 4.3 Å of its periodic image was dropped. r²SCAN+rVV10 at 450 eV on a 2×2 k-mesh shifted off Γ began to relax 6 of their low structures, and went on with 3, of which 2 had the full settings. A potential also chose some of the relaxations' steps, but every structure here ends on DFT's own forces (at most 0.06 eV/Å, or 0.08 in the other relaxed methods).", "definitions": "A cluster is heaped if an atom sits on top of others, or stands over 1.2 Å above one and clearly further from the slab, so an upright one counts. Any other is called flat, and can be tilted, puckered or even three-dimensional. Either may be a saddle. One under which a bond of the slab has parted counts apart, as reacted. Reactions, alloying and defects weren't searched for. But for their difference, the energies are of the lower of flat and heaped, and a positive binding is a gain.", "known_errors": "This method missed our own marks against measurements. In r²SCAN+rVV10, dimers' binding on metals had a median error of 47% (0.09 eV; always guessing the measured median gives 34%), too strong in 6 of 14, with the right sign in 10 of 11 changes over 0.1 eV. Lone atoms' binding, nearly all on metals, had a median error of 26% (0.53 eV; always guessing the measured median gives 15%), too strong in 21 of 26, with the right sign in 48 of 62 changes over 0.1 eV. Whether the flat cluster of six is the lower gave the observed wetting in 50 of 59 pairs, and wrongly said 'wets' in 9 and 'does not wet' in 0, while guessing that metals alone are wetted gets 50. No nitride, silica or passivated face was among these. A search of twice the effort from another seed, on 25 random pairs of this sort, ended over 0.1 eV lower for 8 of 129 structures and as much higher for 1 (by at most 1.2 eV, or 11% of that one's binding against free atoms). It found 6 forms that the first hadn't, and missed 3. With a denser mesh (and a metal one layer thicker) or a wider sheet, the binding per atom of 12 clusters of four against free atoms moved by at most 0.09 eV (2%). Heaped less flat moved by at most 0.11 eV (10% of its mean size), but for one case whose new search missed the lowest heap, by 2.0 eV.", "doubts": ["Some of these results are doubtful; see the notes after them."], "energies_eV": {"binding per atom, against lone adatoms": {"r²SCAN+rVV10": -0.05, "RPBE": -0.07, "PBEsol": -0.05}, "binding of the last atom, against a lone adatom": {"r²SCAN+rVV10": -0.1, "RPBE": -0.13, "PBEsol": -0.1}, "binding per atom, against free atoms": {"r²SCAN+rVV10": 4.12, "RPBE": 3.19, "PBEsol": 4.0}}, "agreement_on_the_sign": {"binding per atom, against lone adatoms": "all 3 methods agree"}, "forms_not_found": {"heaped": "The potentials' search gave no heaped structure, so DFT tried none."}, "structures_in_r²SCAN+rVV10": {"surface_cell_ang": [[11.1, 0.0], [5.55, 9.62]], "flat": {"shape": "a line", "raised_atoms": 0, "distances_between_neighbours_ang": [3.54], "each_atom's_nearest_in_the_slab_ang": ["Pt 2.71, Pt 2.71, Pt 2.80", "Pt 2.71, Pt 2.71, Pt 2.79"], "heights_over_the_clean_slab's_highest_atom_but_H_ang": [2.27, 2.26], "largest_move_of_a_slab_atom_but_H_ang": 0.1, "bader_charge_e": 1.21, "atoms'_Hirshfeld_moments_muB": [0.0, 0.0], "moment_of_the_cell_muB": 0.0, "work_function_eV": 5.01, "binding_within_the_cluster_lifted_off_and_frozen_eV": 1.2, "binding_of_that_frozen_cluster_to_the_slab_eV": 7.05, "distance_to_its_periodic_image_ang": 8.2, "atoms_from_its_middle_ang": ["In 1.53 0.89 0.01", "In -1.53 -0.89 -0.01"], "nearest_slab_atoms_ang": ["Pt -1.39 -2.45 -2.21", "Pt -2.81 0.02 -2.21", "Pt 2.79 -0.03 -2.21", "Pt 1.37 2.43 -2.21", "Pt 0.00 0.00 -2.16"]}}, "lone_adatom": {"binding_against_the_free_atom_eV": {"r²SCAN+rVV10": 4.17, "RPBE": 3.26, "PBEsol": 4.05}, "in_r²SCAN+rVV10": {"each_atom's_nearest_in_the_slab_ang": ["Pt 2.72, Pt 2.72, Pt 2.72"], "heights_over_the_clean_slab's_highest_atom_but_H_ang": [2.22], "largest_move_of_a_slab_atom_but_H_ang": 0.07, "bader_charge_e": 0.66, "atoms'_Hirshfeld_moments_muB": [0.0], "moment_of_the_cell_muB": 0.0, "work_function_eV": 5.28}}, "free_atom's_unpaired_electrons": {"r²SCAN+rVV10": 1.0, "RPBE": 1.0, "PBEsol": 1.0}, "clean_slab_in_r²SCAN+rVV10": {"work_function_eV": 5.83}, "notes_on_the_results": {"doubts": ["The program questioned the state or energy of the lone adatom in r²SCAN+rVV10 (unconfirmed_nonmagnetic_state), the flat cluster in r²SCAN+rVV10 (unconfirmed_nonmagnetic_state) and the clean slab in r²SCAN+rVV10 (unconfirmed_nonmagnetic_state)."]}, "run_times": ["search for a cluster's structures on the learned potential PET-MAD-S v1.6.0, 2 runs (65 to 66 atoms): 147 to 279 s each on 8 vCPUs (AMD EPYC, Intel Xeon).", "search for a cluster's structures on the learned potential PET-OMat-S v1.0.0, 2 runs (65 to 66 atoms): 69 to 156 s each on 8 vCPUs (AMD EPYC).", "r²SCAN+rVV10 points of a first look at a cluster (first steps chosen on PET-MAD-S v1.6.0, corrected to them), in the DFT code, 6 runs (65 to 66 atoms): 18 to 25 s each on one H100.", "r²SCAN+rVV10 points of a first look at a cluster (first steps chosen on PET-OMat-S v1.0.0, corrected to them), in the DFT code, 4 runs (65 to 66 atoms): 17 to 26 s each on one H100.", "r²SCAN+rVV10 points that relax a cluster, with the search for lower states (first steps chosen on PET-MAD-S v1.6.0, corrected to them), in the DFT code, 4 runs (65 to 66 atoms): 91 to 94 s each on one H100.", "RPBE points that relax a cluster, with the search for lower states (first steps chosen on PET-MAD-S v1.6.0, corrected to them), in the DFT code, 2 runs (65 to 66 atoms): 29 to 30 s each on one H100.", "PBEsol points that relax a cluster, with the search for lower states (first steps chosen on PET-MAD-S v1.6.0, corrected to them), in the DFT code, 2 runs (65 to 66 atoms): 29 s each on one H100.", "r²SCAN+rVV10 single points of a cluster lifted off its slab, with the search for lower states, in the DFT code (2 atoms): 13 s on one H100.", "r²SCAN+rVV10 relaxation of a bulk metal in the DFT code (1 atoms): 10 s on 8 vCPUs (AMD EPYC).", "r²SCAN+rVV10 relaxation of a clean slab (64 atoms): 1,305 s on 16 vCPUs (AMD EPYC).", "test of whether clusters break a slab's bonds, on the learned potential PET-MAD-S v1.6.0 (68 atoms): 133 s on 4 vCPUs (AMD EPYC).", "test of whether clusters break a slab's bonds, on the learned potential PET-OMat-S v1.0.0 (68 atoms): 96 s on 4 vCPUs (AMD EPYC).", "r²SCAN+rVV10 points that relax a cluster (first steps chosen on PET-MAD-S v1.6.0, corrected to them), in the DFT code, 2 runs (65 atoms): 14 to 18 s each on one H100.", "RPBE relaxation of a bulk metal in the DFT code (1 atoms): 8 s on 8 vCPUs (AMD EPYC).", "RPBE relaxation of a clean slab, 2 runs (64 atoms): 14 to 230 s each on 16 vCPUs (AMD EPYC).", "PBEsol relaxation of a bulk metal in the DFT code (1 atoms): 7 s on 8 vCPUs (AMD EPYC).", "PBEsol relaxation of a clean slab, 2 runs (64 atoms): 18 to 236 s each on 16 vCPUs (AMD EPYC).", "r²SCAN+rVV10 single point of a clean slab, with the search for lower states, in the DFT code (64 atoms): 1,321 s on 16 vCPUs (AMD EPYC).", "r²SCAN+rVV10 states of a free atom in the DFT code (1 atoms): 224 s on 8 vCPUs (AMD EPYC).", "RPBE single point of a clean slab, with the search for lower states, in the DFT code (64 atoms): 271 s on 16 vCPUs (AMD EPYC).", "RPBE states of a free atom in the DFT code (1 atoms): 86 s on 8 vCPUs (AMD EPYC).", "PBEsol single point of a clean slab, with the search for lower states, in the DFT code (64 atoms): 246 s on 16 vCPUs (AMD EPYC).", "PBEsol states of a free atom in the DFT code (1 atoms): 49 s on 8 vCPUs (AMD EPYC)."]}